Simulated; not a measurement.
{"formula": "CaZnP14", "space_group": "Pnma", "property": "Bader charges", "method": {"name": "r²SCAN, with Bader's analysis of the density", "program": "our DFT code", "known_error": "In our tests on over 100 crystals, our DFT code's and VASP's mean charges of an element differed by 0.01 e in the median, and by about 0.3 e at most, in perchlorates, where our DFT code's match a calculation with all the electrons."}, "notes": ["Sites are numbered by element in the order of the structure's list, and are given only where an element's atoms differ by 0.05 e or more.", "A Bader charge is not an oxidation state: in a salt it's usually smaller, and in an alloy it also counts how the atoms share the space.", "Our own script averages the atoms' charges, and gives any maximum of the density on a bond between two like atoms of a non-metal or metalloid to those atoms.", "The remaining notes are on the crystal's structure and ground state.", "The gap in r²SCAN is typically 20 to 30% too narrow, by our tests."], "values": {"mean_charges_e": {"Ca": 1.51, "Zn": 0.66, "P": -0.15}, "charges_of_unlike_sites_e": {"P1": -0.02, "P2": -0.38, "P3": -0.13, "P4": -0.4, "P5": -0.11, "P6": -0.05, "P7": -0.02, "P8": -0.33, "P9": -0.12}, "mean_basin_volumes_Å3": {"Ca": 15.3, "Zn": 14.9, "P": 21.2}}, "structure": {"cell": {"a": 12.753, "b": 9.818, "c": 10.457}, "sites": [["Ca", "4c", 0.1836, 0.25, 0.0527], ["Zn", "4c", 0.3204, 0.25, 0.4922], ["P", "4c", 0.0533, 0.25, 0.7227], ["P", "4c", 0.1813, 0.25, 0.3392], ["P", "4c", 0.4095, 0.25, 0.9003], ["P", "4c", 0.4726, 0.25, 0.3521], ["P", "8d", 0.0223, 0.0788, 0.8534], ["P", "8d", 0.062, 0.5847, 0.7161], ["P", "8d", 0.0835, 0.0825, 0.4135], ["P", "8d", 0.1478, 0.5533, 0.1236], ["P", "8d", 0.1833, 0.5786, 0.3276]], "relaxed_in": "r²SCAN", "starting_structure": "a guess, made by putting other elements into another crystal's structure, and relaxing or resizing it with learned potentials"}, "ground_state": {"method": "r²SCAN", "program": "our DFT code", "energy_above_hull_meV_per_atom": 4, "magnetic_order": "none"}, "run_times": {"this_property": ["Our DFT code, r²SCAN single point with Bader charges (64 atoms, 36 k-points): 40 s on 16 vCPUs (AMD EPYC)."]}}